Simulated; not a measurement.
{"formula": "CaAgZn5", "space_group": "Pnma", "property": "Bader charges", "method": {"name": "r²SCAN, with Bader's analysis of the density", "program": "our DFT code", "known_error": "In our tests on over 100 crystals, our DFT code's and VASP's mean charges of an element differed by 0.01 e in the median, and by about 0.3 e at most, in perchlorates, where our DFT code's match a calculation with all the electrons."}, "notes": ["Sites are numbered by element in the order of the structure's list, and are given only where an element's atoms differ by 0.05 e or more.", "A Bader charge is not an oxidation state: in a salt it's usually smaller, and in an alloy it also counts how the atoms share the space.", "Our own script averages the atoms' charges, and gives any maximum of the density on a bond between two like atoms of a non-metal or metalloid to those atoms.", "Electrons between the atoms, as in an electride, count as an atom's unless the density has a maximum there."], "values": {"mean_charges_e": {"Ca": 1.37, "Ag": -0.5, "Zn": -0.17}, "charges_of_unlike_sites_e": {"Zn1": -0.28, "Zn2": -0.16, "Zn3": -0.19, "Zn4": -0.12}, "mean_basin_volumes_Å3": {"Ca": 13.6, "Ag": 21.7, "Zn": 16.3}}, "structure": {"cell": {"a": 8.378, "b": 5.166, "c": 10.777}, "sites": [["Ca", "4c", 0.2388, 0.25, 0.0626], ["Ag", "4c", 0.3622, 0.25, 0.3624], ["Zn", "4c", 0.0898, 0.25, 0.5172], ["Zn", "4c", 0.1889, 0.25, 0.7505], ["Zn", "4c", 0.443, 0.25, 0.6016], ["Zn", "8d", 0.063, 0.0078, 0.3124]], "relaxed_in": "r²SCAN", "starting_structure": "a guess, made by putting other elements into another crystal's structure, and relaxing or resizing it with learned potentials"}, "ground_state": {"method": "r²SCAN", "program": "our DFT code", "energy_above_hull_meV_per_atom": 0, "magnetic_order": "none"}, "run_times": {"this_property": ["Our DFT code, r²SCAN single point with Bader charges (28 atoms, 200 k-points): 51 s on 16 vCPUs (Intel Xeon)."]}}